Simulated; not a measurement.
{"series": "Adsorption of the chlorosilanes on hydroxylated wurtzite ZnO(10-10), with 3.0 terminal OH, 3.0 bridging OH and 3.0 H₂O per nm²", "what_changes": "the number of Cl", "about": "These values are gathered from the members' own records, and the series may have further members that aren't given here. A pair of members is compared in the methods that have both. The methods disagree on it if two put it in opposite orders, each by more than any stated margin, and it's otherwise too close to tell if one is within that margin. Signs are counted likewise. A percentage is null where the mean size is within the margin. Agreement between methods doesn't show that they're right.", "quantities": [{"quantity": "adsorption energy, in eV", "methods_and_checks": ["Plane-wave PAW DFT, with one adsorbate in a periodic slab's cell. A learned potential proposed the poses, r²SCAN+rVV10 relaxed the best, and the other functionals took its lowest structure, which they relaxed again on metals and left as it was elsewhere, so another form may be lower in them. Each value is for the lowest structure found in which the adsorbate stays whole, counted from the clean slab and the free adsorbate, and is negative for binding. A member that reacted in every start, or in effect in its lowest structure, is missing. Reactions weren't searched for and no barrier was calculated, so a member with no remark on a lower product may be only metastable too. Members can also differ in their cell, as each one's coverage shows, and unlike surfaces in their slab's thickness and in how fully they're ended."], "members": [{"member": "SiH4", "note": "0.7 per nm²; no bond to the surface; its class is unchecked against measurements", "r²SCAN+rVV10": -0.32, "rev-vdW-DF2": -0.25, "RPBE-D3": -0.32, "HSE06-D3": -0.34, "ωB97M-V": -0.32}, {"member": "SiH2Cl2", "note": "0.7 per nm²; Si bonded to the surface's O at 1.69 Å, hydrogen-bonded; the search also met a lower product of a reaction, at -1.69 eV in r²SCAN+rVV10; its class is unchecked against measurements", "r²SCAN+rVV10": -1.1, "rev-vdW-DF2": -0.81, "RPBE-D3": -0.77, "HSE06-D3": -1.12, "ωB97M-V": -1.09}, {"member": "SiHCl3", "note": "0.7 per nm²; Si bonded to the surface's O at 1.78 Å, hydrogen-bonded, with 1 O–H bond of the slab opened; the search also met a lower product of a reaction, at -1.69 eV in r²SCAN+rVV10; its class is unchecked against measurements", "r²SCAN+rVV10": -1.13, "rev-vdW-DF2": -0.68, "RPBE-D3": -0.67, "HSE06-D3": -1.16, "ωB97M-V": -1.18}, {"member": "SiCl4", "note": "0.7 per nm²; Si bonded to the surface's O at 1.75 Å, hydrogen-bonded, with 1 Si–Cl bond much stretched, with 1 O–H bond of the slab opened; the search also met a lower product of a reaction, at -1.76 eV in r²SCAN+rVV10; its class is unchecked against measurements; its own record has a doubt", "r²SCAN+rVV10": -0.87, "rev-vdW-DF2": -0.37, "RPBE-D3": -0.18, "HSE06-D3": -0.86, "ωB97M-V": -0.94}], "agreement": {"margin": 0.05, "all methods": {"on_each_member's_sign": {"agree": 4, "disagree": 0}, "on_each_pair's_order": {"agree": 4, "disagree": 2}}, "rev-vdW-DF2 against r²SCAN+rVV10": {"on_each_member's_sign": {"agree": 4, "disagree": 0}, "on_each_pair's_order": {"agree": 5, "disagree": 0, "too_close_to_tell": 1}, "mean_difference": 0.327, "mean_absolute_difference_as_percent_of_the_mean_size": 38.3, "mean_absolute_difference_in_changes_between_members_as_percent_of_their_mean_size": 54.5}, "RPBE-D3 against r²SCAN+rVV10": {"on_each_member's_sign": {"agree": 4, "disagree": 0}, "on_each_pair's_order": {"agree": 4, "disagree": 1, "too_close_to_tell": 1}, "mean_difference": 0.37, "mean_absolute_difference_as_percent_of_the_mean_size": 43.3, "mean_absolute_difference_in_changes_between_members_as_percent_of_their_mean_size": 82.7}, "HSE06-D3 against r²SCAN+rVV10": {"on_each_member's_sign": {"agree": 4, "disagree": 0}, "on_each_pair's_order": {"agree": 5, "disagree": 0, "too_close_to_tell": 1}, "mean_difference": -0.015, "mean_absolute_difference_as_percent_of_the_mean_size": 2.3, "mean_absolute_difference_in_changes_between_members_as_percent_of_their_mean_size": 4.5}, "ωB97M-V against r²SCAN+rVV10": {"on_each_member's_sign": {"agree": 4, "disagree": 0}, "on_each_pair's_order": {"agree": 5, "disagree": 0, "too_close_to_tell": 1}, "mean_difference": -0.0275, "mean_absolute_difference_as_percent_of_the_mean_size": 3.8, "mean_absolute_difference_in_changes_between_members_as_percent_of_their_mean_size": 10.9}}}]}